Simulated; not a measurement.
{"formula": "AcRhF7", "space_group": "P2_1", "property": "altermagnetism and spin splitting", "method": {"name": "r²SCAN", "program": "dft", "known_error": "Its classing of a given order agreed with a second analysis for all 137 antiferromagnets in our tests, so it is as sure as the calculated order and structure."}, "notes": ["The values leave out spin–orbit coupling.", "The remaining notes are on the crystal's structure and ground state.", "The magnetic orders were compared without spin–orbit coupling, which is strong on Rh, and can change which is lowest.", "r²SCAN can choose the wrong magnetic order, or give one to a crystal that really has none."], "caution": "The crystal's structure or ground state is in some doubt; see the notes after the results.", "values": {"is_altermagnet": false, "largest_spin_moment_within_a_sphere_μB": 0.57, "best_other_order_less_best_altermagnet_meV_per_magnetic_atom": -3.6}, "structure": {"cell": {"a": 6.766, "b": 5.133, "c": 8.435, "beta": 102.51}, "sites": [["Rh", "2a", 0.1985, 0, 0.2843], ["Ac", "2a", 0.3319, 1.008, 0.8187], ["F", "2a", -0.0215, 0.2135, 0.721], ["F", "2a", 0.0338, 0.7118, 0.732], ["F", "2a", 0.1584, -0.0114, 0.0484], ["F", "2a", 0.2378, 1.0094, 0.5196], ["F", "2a", 0.3736, 0.2879, 0.2852], ["F", "2a", 0.398, 0.5055, 0.9297], ["F", "2a", 0.428, 0.7836, 0.3064]], "relaxed_in": "r²SCAN", "starting_structure": "a guess, made by putting other elements into another crystal's structure, and relaxing or resizing it with learned potentials"}, "ground_state": {"method": "r²SCAN", "program": "dft", "energy_above_hull_meV_per_atom": 0, "magnetic_order": "antiferromagnetic"}, "notes_on_the_results": {"notes": ["In the calculated order, spins are opposed in all of the Rh–Rh pairs at 5.13 Å and in half at 5.48 Å. The real crystal's pattern can be another.", "It isn't an altermagnet, since a translation takes one spin's atoms to the other's, which makes the two spins' bands the same at every k-point. Of the orders that were searched, the best altermagnet lies 3.6 meV per Rh higher. That compares the best order of each sort on the structure and k-points of the search's rougher runs, and so leaves out what each gains by relaxing.", "The remaining notes are on the crystal's structure and ground state.", "The crystal's relaxation moved far from the starting structure.", "Without a U, the gap in r²SCAN of a compound with moments on an open d shell can be several times too narrow."]}}